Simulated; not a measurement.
{"property": "how strain changes a point defect's energies", "host": "rutile SnO2", "formula": "SnO2", "defect": "Ni on a site of Sn", "symbol": "Ni_Sn", "method": "Plane-wave PAW DFT, in a supercell of 120 sites with one k-point away from Γ, Gaussian smearing of 0.01 eV and no symmetry, at 0 K and without vibrations, dispersion or spin–orbit coupling. Each charge starts from its own lowest site, structure and spin, which a search of many sites, rebonded shapes and random moves had found in r²SCAN and HSE06, without strain. HSE06 relaxed the atoms to 0.005 eV/Å without strain, and to 0.01 at each strain of the series. DD-r²SCAN and r²SCAN each moved the atoms again, without strain. Each method has its own lattice and elastic constants, and its cutoff's middle is 510 eV in HSE06, 570 eV in DD-r²SCAN and 570 eV in r²SCAN. DD-r²SCAN is a dielectric-dependent global hybrid on r²SCAN, whose 24.3% of exact exchange is the inverse of r²SCAN's optical permittivity. G₀W₀ gives only the slope of the host's gap, on r²SCAN's orbitals and lattice and among 4×4×4 k-points, and warned that its gap or screening isn't converged. Each relaxed cell was searched for lower electronic states, with an open shell's net spin held. A strained one starts from the unstrained structure and magnetic order, so another form may come lower under strain. Dipoles come from the stress less the perfect supercell's, averaged over the defect's own symmetry. Charged formation energies have Kumagai and Oba's correction, with r²SCAN's static permittivity and its slope in the strain. Their dipoles take the band edge's own slope, in place of the program's estimated offset.", "known_error": "Against measurements, and as a share of their mean size, HSE06 missed the volumes of 12 dopants in Si, Ge, GaAs and diamond by 20% on average, the pressure shifts of 16 levels in Si, Ge, GaAs and InP by 19%, and the traceless dipoles of 6 defects in Si and diamond by 26%, with every clear sign right. Most of those levels' shifts are largely the band's own. No other host was checked, and so no oxide or nitride.", "definitions": "Strain and stress are positive in tension. The conventional cell's a lies along x and its b in the plane of x and y, and tensors are listed as xx, yy, zz, yz, xz and xy. The elastic dipole is minus the formation energy's slope in the strain, with the atoms' chemical potentials fixed. The relaxation volume is that energy's slope in the pressure, where 1 Å³ is 6.24 meV/GPa. It's the crystal's change of volume at a fixed number of sites. An atom's listed neighbours are only its nearest, and may leave out bonds that are over about a tenth longer. A charged defect's values depend on where its electrons go, and have the Fermi level tied to the valence band's top unless they name the conduction band. Where a strain splits either edge, dipoles and slopes take its mean, while the series takes the highest valence state and the lowest conduction one. Under biaxial strain the crystal is a film on the named plane with a free face, and under uniaxial stress a bar along the named direction with free sides, both by linear elasticity. The values hold only for the printed form and its copies under the host's symmetry. Any form on an unlike site or along an unlike bond wasn't strained, though it can lie close in energy and have slopes of the other sign.", "notes": ["At the charge -1: Another spin lay close in the search, so the spin is uncertain.", "By the search it can also take the charge +1, at which it wasn't strained.", "All the methods share a supercell and k-point that needn't have the host's symmetry. Where an unpaired electron has nearly equal orbitals to choose from, that can pick one or turn the dipole."], "host_crystal": {"space_group": "P4_2/mnm", "a_b_c_Å": {"HSE06": [4.755, 4.755, 3.188], "DD-r²SCAN": [4.721, 4.721, 3.172], "r²SCAN": [4.76, 4.76, 3.201]}, "volume_per_atom_Å3": {"HSE06": 12.01, "DD-r²SCAN": 11.78, "r²SCAN": 12.08}, "bulk_modulus_GPa": {"HSE06": 206, "DD-r²SCAN": 227, "r²SCAN": 203}, "elastic_constants_in_HSE06_GPa": {"C11": 259, "C12": 173, "C13": 155, "C33": 454, "C44": 101, "C66": 206}, "band_gap_eV": {"HSE06": 2.94, "DD-r²SCAN": 4.32, "r²SCAN": 1.78}, "gap_under_pressure_meV_per_GPa": {"HSE06": 55.0, "DD-r²SCAN": 53.7, "r²SCAN": 53.5, "G₀W₀": 69.0}, "dipole_to_add_per_unit_charge_for_the_conduction_band_in_HSE06_eV": [10.5, 10.5, 15.2, 0.0, 0.0, 0.0]}, "states": [{"charge": 0, "net_spin_μB": 0, "structure_in_HSE06": {"point_group_within_0.1_Å": "mmm", "in_words": "One Ni has 6 O at 1.91 to 1.92 Å, and lies on a site of Sn, which in the perfect crystal has 6 neighbours at a mean 2.06 Å.", "nearest_atoms_Å": ["Ni 0.00 0.00 0.00", "O -1.36 -1.36 0.00", "O -0.87 0.87 1.46", "O 0.87 -0.87 -1.46", "O 0.87 -0.87 1.46", "O 1.36 1.36 0.00", "O -0.87 0.87 -1.46"]}, "Bader_charges_and_volumes_in_HSE06": "Ni +1.65 e and 7.1 Å³; the perfect host's O -1.32 e and 13.1 Å³; the perfect host's Sn +2.64 e and 9.8 Å³", "elastic_dipole_eV": {"HSE06": [-12.9, -12.9, -16.8, 0.0, 0.0, -1.3], "DD-r²SCAN": [-14.1, -14.1, -18.2, 0.0, 0.0, -1.4], "r²SCAN": [-12.3, -12.3, -15.7, 0.0, 0.0, -1.0]}, "relaxation_volume_Å3": {"HSE06": -10.6, "DD-r²SCAN": -10.5, "r²SCAN": -10.2}, "slopes_of_the_formation_energy": {"meV_per_%_of_biaxial_strain": {"(0 0 1)": {"HSE06": 144, "DD-r²SCAN": 156, "r²SCAN": 138}}, "meV_per_%_of_strain_under_uniaxial_stress": {"[1 0 0]": {"HSE06": 30, "DD-r²SCAN": 31, "r²SCAN": 28}}}}, {"charge": -1, "net_spin_μB": 3, "structure_in_HSE06": {"point_group_within_0.04_Å": "mmm", "in_words": "One Ni has 6 O at 2.00 to 2.02 Å, and lies on a site of Sn, which in the perfect crystal has 6 neighbours at a mean 2.06 Å. The largest moments, in μB, are 2.20 on Ni, 0.12 on O, 0.12 on O and 0.11 on O.", "nearest_atoms_Å": ["Ni 0.00 0.00 0.00", "O -1.42 -1.41 0.00", "O 1.42 1.41 0.00", "O -0.91 0.91 1.56", "O 0.91 -0.91 -1.56", "O 0.91 -0.91 1.56", "O -0.91 0.91 -1.56"]}, "Bader_charges_and_volumes_in_HSE06": "Ni +1.73 e and 7.8 Å³", "elastic_dipole_eV": {"HSE06": [-5.4, -5.4, -7.2, 0.0, 0.0, 0.4], "DD-r²SCAN": [-5.9, -5.9, -8.0, 0.0, 0.0, 0.3], "r²SCAN": [-5.0, -5.0, -6.6, 0.0, 0.0, 0.4]}, "relaxation_volume_Å3": {"HSE06": -4.4, "DD-r²SCAN": -4.4, "r²SCAN": -4.2}, "relaxation_volume_with_the_Fermi_level_at_the_conduction_band_Å3": {"HSE06": -13.2, "DD-r²SCAN": -13.0, "r²SCAN": -12.7}, "slopes_of_the_formation_energy": {"meV_per_%_of_biaxial_strain": {"(0 0 1)": {"HSE06": 58, "DD-r²SCAN": 63, "r²SCAN": 55}}, "meV_per_%_of_strain_under_uniaxial_stress": {"[1 0 0]": {"HSE06": 12, "DD-r²SCAN": 12, "r²SCAN": 11}}}}, {"charge": -2, "net_spin_μB": 2, "structure_in_HSE06": {"point_group_within_0.04_Å": "mmm", "in_words": "One Ni has 6 O at 2.08 Å, and lies on a site of Sn, which in the perfect crystal has 6 neighbours at a mean 2.06 Å. The largest moments, in μB, are 1.74 on Ni.", "nearest_atoms_Å": ["Ni 0.00 0.00 0.00", "O -1.47 -1.46 0.00", "O 1.47 1.46 0.00", "O -0.93 0.93 1.62", "O 0.93 -0.93 -1.62", "O 0.93 -0.93 1.62", "O -0.93 0.93 -1.62"]}, "Bader_charges_and_volumes_in_HSE06": "Ni +1.39 e and 9.0 Å³", "elastic_dipole_eV": {"HSE06": [1.9, 1.9, 0.1, 0.0, 0.0, 2.0], "DD-r²SCAN": [2.1, 2.1, -0.1, 0.0, 0.0, 1.9], "r²SCAN": [1.3, 1.3, -0.8, 0.0, 0.0, 1.8]}, "relaxation_volume_Å3": {"HSE06": 1.3, "DD-r²SCAN": 1.2, "r²SCAN": 0.7}, "relaxation_volume_with_the_Fermi_level_at_the_conduction_band_Å3": {"HSE06": -16.4, "DD-r²SCAN": -16.0, "r²SCAN": -16.4}, "slopes_of_the_formation_energy": {"meV_per_%_of_biaxial_strain": {"(0 0 1)": {"HSE06": -38, "DD-r²SCAN": -43, "r²SCAN": -31}}, "meV_per_%_of_strain_under_uniaxial_stress": {"[1 0 0]": {"HSE06": -8, "DD-r²SCAN": -9, "r²SCAN": -6}}}}], "levels": [{"transition": "(0/-1)", "above_the_valence_band_eV": {"HSE06": 1.33, "DD-r²SCAN": 1.54, "r²SCAN": 1.18}, "growth_of_its_distance_from_the_valence_band_meV_per_GPa": {"HSE06": 38, "DD-r²SCAN": 38, "r²SCAN": 38}, "growth_of_its_distance_from_the_conduction_band_meV_per_GPa": {"HSE06": 17, "DD-r²SCAN": 16, "r²SCAN": 16}}, {"transition": "(-1/-2)", "above_the_valence_band_eV": {"HSE06": 2.03, "DD-r²SCAN": 2.55, "r²SCAN": 1.53}, "growth_of_its_distance_from_the_valence_band_meV_per_GPa": {"HSE06": 36, "DD-r²SCAN": 35, "r²SCAN": 31}, "growth_of_its_distance_from_the_conduction_band_meV_per_GPa": {"HSE06": 19, "DD-r²SCAN": 19, "r²SCAN": 23}}], "agreement_of_the_methods": "Each of the defect's volumes and slopes has 3 methods. Of the 15 that aren't close to zero, they agree on every sign, and their range is a median 12% of the largest size. They agree on the order of the charges' volumes.", "series_in_HSE06": {"hydrostatic_pressure": {"volume_change_%": [-1.5, 0.0, 1.5], "pressure_GPa": [3.22, 0.0, -2.96], "band_gap_eV": [3.117, 2.944, 2.778], "charge_0": {"change_in_formation_energy_meV": [-211, 0, 197], "mean_distance_from_Ni_to_its_6_nearest_O_Å": [1.904, 1.916, 1.927]}, "charge_-1": {"change_in_formation_energy_meV": [-90, 0, 81], "mean_distance_from_Ni_to_its_6_nearest_O_Å": [1.999, 2.012, 2.025]}, "charge_-2": {"change_in_formation_energy_meV": [23, 0, -31], "mean_distance_from_Ni_to_its_6_nearest_O_Å": [2.067, 2.082, 2.097]}, "(0/-1)_above_the_valence_band_eV": [1.451, 1.33, 1.214], "(-1/-2)_above_the_valence_band_eV": [2.145, 2.033, 1.921]}, "biaxial_strain_on_(0 0 1)": {"strain_%": [-2.0, -1.0, 0.0, 1.0, 2.0], "stress_GPa": [-6.99, -3.38, 0.0, 3.14, 6.02], "volume_change_per_unit_strain": 1.32, "band_gap_eV": [3.184, 3.058, 2.944, 2.844, 2.76], "rise_of_the_valence_top_beyond_its_mean_slope_meV": [-8, -2, 0, -2, -9], "charge_0": {"change_in_formation_energy_meV": [-320, -152, 0, 136, 255], "mean_distance_from_Ni_to_its_6_nearest_O_Å": [1.9, 1.908, 1.916, 1.924, 1.931]}, "charge_-1": {"change_in_formation_energy_meV": [-137, -63, 0, 52, 92], "mean_distance_from_Ni_to_its_6_nearest_O_Å": [1.994, 2.003, 2.012, 2.021, 2.03]}, "charge_-2": {"change_in_formation_energy_meV": [68, 39, 0, -45, -96], "mean_distance_from_Ni_to_its_6_nearest_O_Å": [2.06, 2.071, 2.082, 2.093, 2.104]}, "(0/-1)_above_the_valence_band_eV": [1.512, 1.419, 1.33, 1.246, 1.166], "(-1/-2)_above_the_valence_band_eV": [2.239, 2.135, 2.033, 1.936, 1.845]}, "uniaxial_stress_along_[1 0 0]": {"strain_%": [-1.0, 0.0, 1.0], "stress_GPa": [-1.34, 0.0, 1.36], "volume_change_per_unit_strain": 0.27, "band_gap_eV": [2.968, 2.944, 2.923], "charge_0": {"change_in_formation_energy_meV": [-30, 0, 30], "mean_distance_from_Ni_to_its_6_nearest_O_Å": [1.914, 1.916, 1.918]}, "charge_-1": {"change_in_formation_energy_meV": [-10, 0, 14], "mean_distance_from_Ni_to_its_6_nearest_O_Å": [2.01, 2.012, 2.014]}, "charge_-2": {"change_in_formation_energy_meV": [13, 0, -6], "mean_distance_from_Ni_to_its_6_nearest_O_Å": [2.08, 2.082, 2.085]}, "(0/-1)_above_the_valence_band_eV": [1.35, 1.33, 1.314], "(-1/-2)_above_the_valence_band_eV": [2.056, 2.033, 2.014]}}, "run_times": ["HSE06 relaxation and search for lower states of the perfect supercell, in the DFT code (120 atoms): 27 s on one H200.", "HSE06 relaxation and search for lower states, in the DFT code, 3 runs (120 atoms): 29 to 35 s each on one H100.", "HSE06 relaxations and searches for lower states under strain of the perfect supercell, in the DFT code, 2 runs (120 atoms): 42 to 43 s each on one H200.", "HSE06 relaxations and searches for lower states under strain of the perfect supercell, in the DFT code (120 atoms): 67 s on one H100.", "HSE06 relaxations and searches for lower states under strain, in the DFT code, 3 runs (120 atoms): 147 to 235 s each on one H100.", "DD-r²SCAN relaxation and search for lower states of the perfect supercell, in the DFT code (120 atoms): 31 s on one H200.", "DD-r²SCAN relaxation and search for lower states, in the DFT code, 3 runs (120 atoms): 41 to 52 s each on one H100.", "r²SCAN relaxation and search for lower states of the perfect supercell, in the DFT code (120 atoms): 69 s on 8 vCPUs (AMD EPYC).", "r²SCAN relaxation and search for lower states, in the DFT code, 3 runs (120 atoms): 469 to 1,109 s each on 8 vCPUs (Intel Xeon)."]}